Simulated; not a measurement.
{"formula": "Sc2Rh5Te", "space_group": "Pbam", "property": "orbital make-up of the electronic states", "method": {"name": "r²SCAN, with Löwdin's projections of the states", "program": "our DFT code", "known_error": "In our tests on 61 crystals, our DFT code and VASP agreed within 0.05 eV on a centre and 1 point on a share nine times in ten, but another choice of orbitals often changes a share by 10 to 60% of itself, and typically moves a centre by 0.1 eV, or by 0.3 for an early metal's d and 0.7 for a metal's p."}, "notes": ["Our DFT code projects the states on free atoms' orbitals, made orthogonal by Löwdin's method, and our own script averages over energy, so counts and shares are approximate.", "A shell's centre is the mean energy of the middle 80% of its filled states, over all its element's atoms, and its marks are the means around their 10% and 90% points. Its count includes its share of the bonds, so a formally empty shell has one too.", "Energies are from the Fermi level, and states are counted down to −12 eV, or −17 for Sc 3d, Te 5s and Te 5p. A shell may have gaps between its marks, so its centre is a mean and needn't be a level. Weight in a distant band can pull a mark far out, and the centre too.", "Densities of states are of both spins, and are converged to about 5%, except beside narrow peaks and in dips. Those at the Fermi level are averaged over about 0.1 eV, so beside a steep edge they take in its tail.", "The rest of the states lies in shells that aren't named, such as most elements' outer s, or in no orbital, as between the atoms. Most metals' empty p shells aren't projected on, so their neighbours' counts and shares take in part of that weight.", "The d shell of Sc is wide enough to take in part of the neighbours' states, so its weight in the filled states and at the Fermi level can be too high.", "These states are calculated without spin–orbit coupling, which would split Te 5p."], "structure": {"cell": {"a": 5.567, "b": 10.93, "c": 4.098}, "sites": [["Sc", "4g", 0.1801, 0.1428, 0], ["Rh", "2b", 0, 0, 0.5], ["Rh", "4g", 0.2028, 0.3867, 0], ["Rh", "4h", 0.058, 0.7462, 0.5], ["Te", "2d", 0, 0.5, 0.5]], "relaxed_in": "r²SCAN", "starting_structure": "a guess, made by putting other elements into another crystal's structure, and relaxing or resizing it with learned potentials"}, "values": {"filled_shells": {"Sc 3d": {"electrons_per_atom": 1.8, "centre_eV": -2.63, "lower_mark_eV": -4.9, "upper_mark_eV": -0.8}, "Rh 4d": {"electrons_per_atom": 8.4, "centre_eV": -2.51, "lower_mark_eV": -4.3, "upper_mark_eV": -0.9}, "Te 5s": {"electrons_per_atom": 1.6, "centre_eV": -13.5, "lower_mark_eV": -13.7, "upper_mark_eV": -8.8}, "Te 5p": {"electrons_per_atom": 3.9, "centre_eV": -5.75, "lower_mark_eV": -6.9, "upper_mark_eV": -1.9}}, "states_at_the_fermi_level_per_eV_per_atom": 0.46, "mean_states_per_eV_per_atom_in_ranges_from_the_fermi_level": {"−1.5 to 0 eV": 1.04, "−0.3 to 0 eV": 0.5, "0 to 0.3 eV": 0.39, "0 to 1.5 eV": 0.38}, "shares_at_the_fermi_level_percent": {"Rh 4d": 82, "Sc 3d": 6, "Te 5p": 3, "Te 5s": 1, "the rest": 8}, "states_at_the_fermi_level_per_eV_per_atom_of_its_element": {"Sc 3d": 0.11, "Rh 4d": 0.6, "Te 5s": 0.023, "Te 5p": 0.12}}, "ground_state": {"method": "r²SCAN", "program": "our DFT code", "energy_above_hull_meV_per_atom": 0, "magnetic_order": "none"}, "notes_on_the_results": {"notes": ["Within 1.5 eV of the Fermi level the density of states, per eV and atom and averaged over about 0.1 eV, is highest (1.60) at the lower end of that range. Within 1.5 eV of the Fermi level it is lowest (0.071) at +0.45 eV."]}, "run_times": {"this_property": ["Our DFT code, r²SCAN single point with density of states (16 atoms, 252 k-points, 1,152-point k-mesh for the density of states): 61 s on 16 vCPUs (AMD EPYC)."]}}